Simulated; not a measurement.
{"formula": "SrHfZn4", "space_group": "P6/mmm", "property": "plasma frequency and Fermi velocity", "method": {"name": "r²SCAN", "program": "The DFT code and BoltzTraP2 26.3.1", "known_error": "In our tests on 28 metals, its plasma frequencies missed the measured ones by 13% in the median and were mostly too high, most of all in the magnets Fe and FeSn, at 1.7 and 2.6 times the measured."}, "notes": ["BoltzTraP2 interpolated the bands from 336 irreducible k-points. The sums over the Fermi surface are at 300 K, without spin–orbit coupling. The plasma frequency is Drude's, unscreened. All electrons are taken to have one mean free path λ, which isn't calculated. Correlations that make electrons heavier are left out."], "values": {"plasma_frequency_eV": 3.9, "rms_fermi_velocity_1e5_m_per_s": 5.61, "resistivity_times_mean_free_path_1e-16_ohm_m2": 19.0, "lowest_plasma_frequency_eV": 2.08, "highest_plasma_frequency_eV": 4.54, "resistivity_times_mean_free_path_along_best_axis_1e-16_ohm_m2": 14.4, "resistivity_times_mean_free_path_along_worst_axis_1e-16_ohm_m2": 50.9}, "structure": {"cell": {"a": 4.357, "c": 7.459}, "sites": [["Sr", "1a", 0, 0, 0], ["Hf", "1b", 0, 0, 0.5], ["Zn", "4h", "1/3", "2/3", 0.3146]], "relaxed_in": "r²SCAN", "starting_structure": "a guess, made by putting other elements into another crystal's structure, and relaxing or resizing it with learned potentials"}, "ground_state": {"method": "r²SCAN", "program": "dft", "energy_above_hull_meV_per_atom": 0, "magnetic_order": "none"}, "notes_on_the_results": {"notes": ["The plasma frequency is 4.54 eV in the ab plane and 2.08 along c, with a root mean square of 3.90. On their own k-mesh, these sums have 0.38 states per eV and atom at the Fermi level.", "The resistivity times λ is 14.4 × 10⁻¹⁶ Ω m² in the ab plane and 50.9 along c, with a harmonic mean of 19.0."]}, "run_times": {"this_property": ["r²SCAN single point with band energies, 2 runs (6 atoms, 486 k-points): 12 s (bands at 64 k-points) and 15 s (bands at 135 k-points) on 4 vCPUs (AMD EPYC).", "r²SCAN single point with band energies, 3 runs (6 atoms, 486 k-points): from 7 s to 8 s (both of those: bands at 320 k-points) on 16 vCPUs (AMD EPYC), summing to 22 s.", "BoltzTraP2, band interpolation and Boltzmann transport, 3 runs (6 atoms, 4 bands): from 5 s (336 irreducible k-points) to 6 s (135 irreducible k-points) on 4 vCPUs (AMD EPYC), summing to 17 s.", "Together these used 8.8 vCPU-minutes."]}}